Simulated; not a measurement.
{"formula": "BaInNbO5", "space_group": "C2/c", "property": "phonon spectrum", "method": {"name": "harmonic phonons by finite displacements in r²SCAN", "program": "Our DFT code for the forces and phonopy 4.13 for the interpolation, with our own scripts for the force constants and sums", "known_error": "In our tests of r²SCAN, 11 of 136 crystals with a measured structure had an imaginary mode, and in 7 crystals whose lowest mode was at 20i to 73i cm⁻¹, VASP's lay within 9 cm⁻¹ of it."}, "notes": ["The force constants are from frozen waves at 6 distinct wavevectors, on a superlattice that is at least 12 Å across.", "The LO–TO splitting is from Born charges and ε∞ found by perturbation theory in our DFT code with r²SCAN.", "The zone's boundary is listed only where a wave doubles the cell.", "The dispersion's lines are in the reciprocal axes of the conventional cell, and run from Γ up to the wave that doubles the primitive cell. A point with * is interpolated, which is least sure for the lowest branches, and can make a real mode imaginary. At ζ = 0 the longitudinal modes have their shift for that direction.", "A negative frequency is an imaginary one.", "Wavevectors q are in the reciprocal axes of the conventional cell. After ≡ comes the shortest equivalent one.", "The remaining notes are on the crystal's structure and ground state.", "In a wide-gap oxide of Ti, V, Nb, Ta, Mo or W, the gap in r²SCAN is typically 0 to 15% below the measured edge of absorption, by our tests."], "caution": "Some of these results are doubtful; see the notes after them.", "structure": {"cell": {"a": 7.225, "b": 9.796, "c": 7.72, "beta": 113.23}, "sites": [["Ba", "4e", 0, 0.3269, 0.25], ["In", "4e", 0, 0.6913, 0.25], ["Nb", "4a", 0, 0, 0], ["O", "4e", 0, 0.0469, 0.25], ["O", "8f", 0.0943, 0.1912, 0.5829], ["O", "8f", 0.2146, 0.4414, 0.9186]], "relaxed_in": "r²SCAN", "starting_structure": "a guess, made by putting other elements into a known structure and scaling its cell"}, "values": {"has_imaginary_modes": true, "most_imaginary_frequency_cm-1": -131, "most_imaginary_at": "Γ", "highest_frequency_cm-1": 838, "optical_frequencies_at_gamma_cm-1": [-131, 57, 68, 71, 93, 102, 105, 112, 130, 136, 146, 158, 164, 176, 194, 198, 224, 227, 240, 257, 288, 293, 296, 317, 322, 337, 339, 349, 375, 380, 383, 396, 424, 440, 449, 474, 529, 546, 574, 587, 593, 595, 702, 769, 838], "frequencies_at_zone_boundary_cm-1": {"q = (1/2, 1/2, 0)": [-124, 29, 58, 67, 80, 81, 84, 90, 107, 117, 121, 123, 135, 150, 162, 177, 178, 187, 198, 203, 226, 237, 262, 288, 290, 292, 305, 321, 349, 356, 367, 372, 386, 389, 403, 436, 444, 468, 479, 537, 571, 578, 587, 591, 689, 736, 762, 838], "q = (1, 0, 0) ≡ (0, 1, 0)": [-123, 35, 50, 61, 77, 85, 92, 103, 105, 107, 116, 125, 151, 165, 168, 171, 183, 187, 209, 217, 218, 233, 267, 285, 292, 300, 301, 309, 330, 352, 371, 378, 406, 409, 419, 431, 440, 453, 474, 540, 577, 582, 585, 595, 699, 717, 768, 835], "q = (1/2, 1/2, 1/2)": [34, 51, 70, 80, 85, 85, 98, 105, 112, 114, 124, 128, 145, 166, 172, 179, 194, 196, 207, 218, 232, 240, 275, 294, 299, 311, 313, 318, 338, 341, 355, 360, 384, 384, 414, 431, 438, 489, 533, 546, 546, 587, 591, 592, 698, 707, 805, 813], "q = (0, 0, 1/2)": [49, 49, 61, 61, 92, 92, 98, 98, 118, 118, 127, 127, 155, 155, 176, 176, 183, 183, 200, 200, 252, 252, 275, 275, 310, 310, 329, 329, 344, 344, 365, 365, 385, 385, 393, 393, 463, 463, 536, 536, 580, 580, 590, 590, 708, 708, 813, 813], "q = (1, 0, 1/2) ≡ (0, 1, 1/2)": [58, 58, 79, 79, 87, 87, 100, 100, 112, 112, 132, 132, 151, 151, 179, 179, 194, 194, 222, 222, 231, 231, 291, 291, 307, 307, 318, 318, 322, 322, 356, 356, 402, 402, 416, 416, 461, 461, 539, 539, 572, 572, 587, 587, 706, 706, 807, 807]}, "dispersion_cm-1": {"(ζ, 0, 0)": {"ζ = 0": [-130, 0, 0, 0, 57, 71, 71, 93, 105, 105, 112, 136, 136, 146, 158, 176, 180, 194, 198, 227, 240, 243, 259, 288, 293, 296, 322, 337, 339, 349, 357, 380, 383, 396, 421, 424, 440, 455, 474, 546, 574, 574, 587, 595, 702, 737, 769, 838], "ζ = 1/2*": [-124, 36, 57, 57, 78, 80, 95, 101, 109, 112, 118, 125, 134, 148, 165, 173, 173, 191, 198, 209, 231, 232, 260, 286, 290, 292, 318, 318, 334, 359, 363, 374, 387, 400, 410, 430, 441, 472, 474, 544, 569, 575, 583, 592, 700, 726, 761, 838], "ζ = 1": [-123, 35, 50, 61, 77, 85, 92, 103, 105, 107, 116, 125, 151, 165, 168, 171, 183, 187, 209, 217, 218, 233, 267, 285, 292, 300, 301, 309, 330, 352, 371, 378, 406, 409, 419, 431, 440, 453, 474, 540, 577, 582, 585, 595, 699, 717, 768, 835]}, "(0, ζ, 0)": {"ζ = 0": [-131, 0, 0, 0, 57, 68, 71, 93, 102, 105, 113, 130, 136, 146, 162, 164, 194, 198, 205, 224, 229, 240, 257, 293, 296, 314, 317, 322, 337, 340, 371, 375, 380, 383, 410, 440, 449, 458, 474, 529, 574, 587, 593, 595, 693, 717, 769, 838], "ζ = 1/2*": [-128, 19, 26, 61, 71, 86, 91, 100, 101, 110, 111, 124, 133, 149, 166, 167, 189, 198, 203, 220, 224, 229, 269, 289, 298, 300, 313, 323, 327, 343, 365, 378, 390, 399, 420, 429, 448, 455, 476, 534, 575, 587, 588, 594, 694, 716, 774, 837], "ζ = 1": [-123, 35, 50, 61, 77, 85, 92, 103, 105, 107, 116, 125, 151, 165, 168, 171, 183, 187, 209, 217, 218, 233, 267, 285, 292, 300, 301, 309, 330, 352, 371, 378, 406, 409, 419, 431, 440, 453, 474, 540, 577, 582, 585, 595, 699, 717, 768, 835]}, "(0, 0, ζ)": {"ζ = 0": [0, 0, 0, 57, 59, 71, 93, 101, 105, 106, 112, 131, 136, 146, 158, 176, 178, 194, 198, 227, 240, 256, 282, 288, 296, 313, 322, 337, 339, 349, 365, 380, 383, 384, 396, 424, 440, 474, 526, 546, 574, 577, 587, 595, 702, 726, 769, 838], "ζ = 1/4*": [22, 36, 58, 64, 77, 79, 89, 102, 112, 116, 120, 139, 140, 146, 160, 177, 180, 189, 192, 216, 247, 252, 280, 285, 308, 310, 324, 327, 336, 353, 369, 376, 377, 390, 393, 408, 450, 471, 530, 541, 577, 578, 588, 593, 704, 718, 785, 832], "ζ = 1/2": [49, 49, 61, 61, 92, 92, 98, 98, 118, 118, 127, 127, 155, 155, 176, 176, 183, 183, 200, 200, 252, 252, 275, 275, 310, 310, 329, 329, 344, 344, 365, 365, 385, 385, 393, 393, 463, 463, 536, 536, 580, 580, 590, 590, 708, 708, 813, 813]}}, "density_of_states": {"bin_width_cm-1": 50, "percent_of_modes": [3, 12, 12, 11, 7, 7, 10, 9, 6, 4, 3, 9, 0, 1, 3, 2, 2], "percent_imaginary": 0.8}, "mean_frequency_cm-1": null, "zero_point_energy_meV_per_atom": null, "vibrational_entropy_J_per_K_mol_atoms": null, "isochoric_heat_capacity_J_per_K_mol_atoms": null}, "ground_state": {"method": "r²SCAN", "program": "our DFT code", "energy_above_hull_meV_per_atom": 108, "magnetic_order": "none"}, "notes_on_the_results": {"notes": ["There are imaginary modes at 3 of the 6 wavevectors that were calculated. The lowest calculated mode is 131i cm⁻¹ at Γ. It has 68% of its kinetic energy on Nb and 25% on O, and moves the atoms mostly along c. Nb moves furthest. So the crystal would distort at 0 K, unless zero-point motion prevents it. Heat can make such a structure stable, which harmonic phonons can't show.", "The optical frequencies at Γ are without the shift of the longitudinal modes, which takes none above the highest.", "The sums over the modes don't count as values, since they need every mode to be real. With every imaginary mode, which is 0.8% of all, taken as a real one of the same size, the sums over the zone give a mean frequency of 315 cm⁻¹, a zero-point energy of 58.5 meV per atom, and at 298 K an entropy of 23.8 and a heat capacity of 20.0 J/(K·mol of atoms). The lowest gap in the spectrum runs from 595 to 689 cm⁻¹."]}, "run_times": {"this_property": ["Our DFT code, r²SCAN single point (16 atoms, 96 k-points): 24 s on 4 vCPUs (AMD EPYC).", "Our DFT code, r²SCAN single point, 121 runs: from 10 s (16 atoms, 96 k-points) to 31 s (32 atoms, 48 k-points) on 16 vCPUs (AMD EPYC), summing to 40 min.", "Our DFT code, r²SCAN DFPT permittivity and Born charges with their ground state (16 atoms, 45 k-points, further k-points of its own for the field's response): 20 s on 16 vCPUs (AMD EPYC).", "phonopy, phonon spectrum and thermal properties from given force constants (16 atoms): 5 s on 4 vCPUs (AMD EPYC).", "phonopy, phonon density of states from given force constants (16 atoms): 3 s on 4 vCPUs (AMD EPYC).", "phonopy, phonon dispersion from given force constants (16 atoms): 2 s on 4 vCPUs (AMD EPYC).", "Together these used 11 vCPU-hours."]}}